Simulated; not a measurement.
{"title": "Diffusion of Ni through WC, as an interstitial", "series": ["Guests in WC, between the sites", "Ni in conducting carbides, between the sites"], "method": "Plane-wave PAW DFT in our DFT code, in a neutral periodic cell of the ideal crystal, of fixed size, at 0 K, with no zero-point energy or spin–orbit coupling. The learned potentials PET-MAD-S 1.6 and PET-OMat-S 1.0 proposed starting structures, and give none of the values. r²SCAN relaxed them with quicker settings: a 2×2×2 k-mesh, a smearing of 0.2 eV, coarser grids, larger cores for a host's late metals, and plane waves that fade out around 390 eV. r²SCAN's energies are single points at those structures, on a 6×6×6 mesh (interpolated from a coarser one) with that cutoff at 510 eV and a search for lower electronic and magnetic states, and are extrapolated from a smearing of 0.1 eV to none. PBEsol, RPBE and optB86b-vdW gave single points on the coarse mesh, with spin only where r²SCAN has moments and with those structures stretched to each one's own lattice, and take r²SCAN's correction for the mesh. ", "search": "As the barrier was high, each potential led a search of its own. In the one that is kept, the potential found 5 forms and tried 81 paths between them. Over both, r²SCAN made 27 relaxations, screened the saddles that could matter by single points, and made 17 climbing-image elastic bands, from bent starts. No saddle's vibrations were calculated. The search lets the guest push out a host atom that stays near, but adds no other defect to the ideal crystal. This is diffusion through the perfect lattice, while in a real film grain boundaries are often much faster.", "definitions": "The migration barrier is the highest saddle of the lowest path found on which the guest can travel without end, over the defect's lowest form. The highest saddle over the guest's own element is the solution energy plus the barrier. The guest comes from face-centred cubic Ni, whose atoms' moments, in μB, are 0.7 in r²SCAN, 0.6 in PBEsol, 0.7 in RPBE and 0.6 in optB86b-vdW. The host's formation energy takes its carbon from diamond. A relaxation volume is by how much the defect would swell the crystal at a fixed shape (which the bulk modulus also assumes), and directions are on the conventional cell's three axes.", "known_errors": "Interstitials' barriers in compounds haven't been checked against measurements. In tests, a final mesh 1.6 times as dense moved 9 barriers by 0.01 eV on average (0.4% of their size, and 0.03 eV at most), and 21 vacancies' formation energies by 0.03 eV on average (1.4% of their size, and 0.13 eV at most). Cells of twice the size moved 14 barriers by 0.09 eV on average (3.0% of their size, and 0.39 eV at most), and 12 vacancies' formation energies by 0.07 eV on average (2.3% of their size, and 0.29 eV at most). VASP in our DFT code's place moved 7 barriers by 0.01 eV on average (0.3% of their size, and 0.02 eV at most), and 4 vacancies' formation energies by 0.01 eV on average (0.3% of their size, and 0.02 eV at most). The search can miss a lower path or form. Of 53 routes that a test searched again, twice as hard and with other potentials, 4 ended with a saddle or a resting form over 0.1 eV lower, and 2 with one that much higher, by up to 23% of the barrier. ", "host": {"name": "WC", "structure": "WC type", "space_group": "P-6m2 (187)", "r²SCAN lattice constants, Å": [2.913, 2.913, 2.836], "r²SCAN bulk modulus, GPa": 404, "supercell": "128 sites, at least 11.34 Å from their images", "formation energy, eV per atom": {"r²SCAN": -0.23, "PBEsol": -0.25, "RPBE": -0.2, "optB86b-vdW": -0.25}, "r²SCAN mean Bader charges, e": {"W": 1.49, "C": -1.49}, "r²SCAN chemical potentials, in eV from the pure elements'": {"W-rich": {"W": 0.0, "C": -0.46}, "C-rich": {"W": -0.46, "C": 0.0}}}, "values": {"migration barrier, eV": {"r²SCAN": 4.01, "PBEsol": 3.66, "RPBE": 3.65, "optB86b-vdW": 3.7}, "solution energy, eV": {"r²SCAN": 5.45, "PBEsol": 5.39, "RPBE": 5.44, "optB86b-vdW": 5.44}, "highest saddle over the guest's own element, eV": {"r²SCAN": 9.46, "PBEsol": 9.05, "RPBE": 9.09, "optB86b-vdW": 9.14}, "directions": "That barrier is for travel within the (0 0 1) plane or any equivalent.", "migration barrier in all three dimensions (an upper bound), eV": {"r²SCAN": 5.44, "PBEsol": 5.64, "RPBE": 5.34, "optB86b-vdW": 5.4}, "agreement": "r²SCAN, PBEsol, RPBE and optB86b-vdW put the migration barrier from 3.65 to 4.01 eV, a spread of 9% of r²SCAN's value."}, "rates": {"about": "Each is log₁₀ of a rate in s⁻¹, as ν exp(−E/kT) with that functional's energy. ν is 9.9 THz, the frequency in a sine-shaped well of the limiting hop's r²SCAN height, length and mass. That leaves out the entropy and the number of equivalent hops, which can add two or more decades, and an error of 0.1 eV is 0.75 decades at 400 °C.", "one interstitial's passages over the highest saddle": {"100 °C": {"r²SCAN": -41.1, "PBEsol": -36.4, "RPBE": -36.3, "optB86b-vdW": -36.9}, "400 °C": {"r²SCAN": -17.0, "PBEsol": -14.4, "RPBE": -14.3, "optB86b-vdW": -14.7}, "800 °C": {"r²SCAN": -5.8, "PBEsol": -4.2, "RPBE": -4.1, "optB86b-vdW": -4.4}}}, "the lowest form, in r²SCAN": {"form": "The guest lies off the sites, 1.68 Å from the nearest.", "guest's nearest atoms' distances, Å": {"C": [1.83, 1.83, 1.83], "W": [2.33, 2.33, 2.33, 2.33, 2.33, 2.33]}, "guest's Bader charge, e": -0.33, "guest's Bader volume, Å³": 8.3, "guest's moment, μB": 0.0, "relaxation volume, Å³": 12.8, "atoms around the guest (x y z from it, Å)": "C -1.58 0.91 0.00; C 0.00 -1.83 0.00; C 1.58 0.91 0.00; W -1.56 -0.90 -1.48; W 0.00 1.80 -1.48; W -1.56 -0.90 1.48; W 1.56 -0.90 -1.48; W 0.00 1.80 1.48; W 1.56 -0.90 1.48; C -1.47 0.85 -2.83; C -1.47 0.85 2.84; C 0.00 -1.70 -2.83; C 1.47 0.85 -2.83; C 0.00 -1.70 2.84; C 1.47 0.85 2.84; C -2.94 -1.70 0.00; C 0.00 3.39 0.00; C 2.94 -1.70 0.00"}, "the highest saddle, in r²SCAN": {"on a hop in which": "an atom of C moves 1.69 Å and the guest moves 1.65 Å", "guest's nearest atoms' distances, Å": {"C": [1.94, 2.13, 2.19], "W": [2.27, 2.27, 2.27, 2.27]}, "guest's Bader charge, e": -0.23, "guest's Bader volume, Å³": 9.4, "guest's moment, μB": 0.56, "relaxation volume, Å³": 13.1, "atoms around the guest (x y z from it, Å)": "C 1.35 -1.40 0.00; C 1.42 1.58 0.00; C -1.56 1.54 0.00; W 1.57 -0.02 -1.64; W 1.56 -0.02 1.64; W -1.68 -0.08 -1.53; W -1.68 -0.08 1.53; W -0.07 2.42 -1.42; W -0.07 2.41 1.42; W -0.05 -2.56 -1.42; W -0.05 -2.56 1.42; C 2.84 -0.97 0.00; C -0.06 -0.92 -2.86; C -0.06 -0.92 2.86; C -3.02 -0.92 0.00"}, "path": {"about": "Energies here are r²SCAN's with the quicker settings, over form A, which is the lowest with the final ones. These hops can be repeated without end, and each round advances the guest by 2.91 Å along [1 1 0] on average.", "forms": {"A": {"energy, eV": 0.0, "form": "The guest lies off the sites, 1.68 Å from the nearest."}, "B": {"energy, eV": 2.57, "form": "The guest is on a site of C, 0.06 Å from its centre. An atom of C (1.8 Å from the guest) lies off the sites, 1.6 Å from an atom of C."}}, "hops": [{"from": "A", "to": "B", "in which": "an atom of C moves 1.69 Å and the guest moves 1.65 Å", "top, eV": 3.95}, {"from": "B", "to": "A", "in which": "an atom of C moves 1.69 Å and the guest moves 1.65 Å", "top, eV": 3.95}]}, "run_times": ["r²SCAN relaxation of the perfect supercell, in our DFT code (128 atoms): 47 s on 16 vCPUs (AMD EPYC).", "r²SCAN single points at the full cutoff, on the fine mesh with a search for lower electronic states, and on the coarse mesh, in our DFT code, 4 runs (128 to 129 atoms): 1,014 to 2,557 s each on 16 vCPUs (AMD EPYC, AMD EPYC 9755, Intel Xeon).", "single points in PBEsol, RPBE, optB86b-vdW, in our DFT code, 2 runs (128 to 129 atoms): 99 to 4,606 s each on 8 vCPUs (AMD EPYC, Intel Xeon).", "relaxations of a reference crystal or molecule in each functional, in our DFT code, 8 runs (1 to 8 atoms): 5 to 21 s each on 8 vCPUs (AMD EPYC).", "a search for forms and paths with the learned potential PET-OMat-S 1.0, which only proposes structures (129 atoms): 2,889 s on 8 vCPUs (AMD EPYC).", "a stretch of the search for the lowest path, which is many r²SCAN relaxations and elastic bands, in our DFT code, 9 runs (129 atoms): 2,013 to 8,955 s each on 16 vCPUs (AMD EPYC, Intel Xeon).", "a search for forms and paths with the learned potential PET-MAD-S 1.6, which only proposes structures (129 atoms): 9,159 s on 8 vCPUs (AMD EPYC).", "single points in HSE06, in our DFT code (129 atoms): 101 s on one H100."]}